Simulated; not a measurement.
{"series": "Local modes of an atom on a site of Si in orthorhombic Si₂N₂O", "what_changes": "the atom, with its charge", "about": "These values are gathered from the members' own records, and the series may have further members that aren't given here. A pair of members is compared in the methods that have both. The methods disagree on it if two put it in opposite orders, each by more than any stated margin, and it's otherwise too close to tell if one is within that margin. Signs are counted likewise. A percentage is null where the mean size is within the margin. Agreement between methods doesn't show that they're right.", "quantities": [{"quantity": "the harmonic wavenumber of the highest local vibrational mode of the defect's light atoms and their neighbours, in cm⁻¹", "methods_and_checks": ["Plane-wave PAW DFT in VASP, by finite displacements, in cells of 64 to 224 sites. Each method relaxes the defect itself, on one fixed lattice. A mode counts as local only outside the host's phonon bands, so a defect with none may still vibrate faster than one whose mode lies in a gap between them. Another method's value is for the mode that is highest in r²SCAN, though it may not be that method's own highest. It's r²SCAN's value times their ratio, which may be from a smaller cell or fewer k-points. A small v is a vacancy. For modes of heavier atoms, r²SCAN passed a check against 45 measured lines in semiconductors, with none in an oxide. It found no mode for one. Its harmonic values of the rest were 2.0% off on average and 9% at worst, and its changes between defects in one host were 8% off, with the right sign in 269 of the 270 that were over 3%. HSE06 was about 2% off, and PBEsol and RPBE 3 to 4% too low."], "members": [{"member": "B_Si(+1)", "note": "In r²SCAN it lies in the gap between the host's phonon bands, from 768 to 890 cm⁻¹. The light atom with the largest share is B (19%), which is nearest to O at 1.44 Å and N at 1.58 Å.", "r²SCAN": 851.0}, {"member": "B_Si(-1)", "note": "In r²SCAN it lies in the gap between the host's phonon bands, from 768 to 890 cm⁻¹. It's mostly a motion of the atoms about the light ones.", "r²SCAN": 838.0, "HSE06": 853.0, "PBEsol": 844.0, "RPBE": 832.0}, {"member": "Al_Si(-1)", "note": "In r²SCAN no such mode was found."}, {"member": "P_Si(+1)", "note": "In r²SCAN no such mode was found."}, {"member": "P_Si(-1)", "note": "In r²SCAN it lies in the gap between the host's phonon bands, from 768 to 890 cm⁻¹. It's mostly a motion of the atoms about the light ones.", "r²SCAN": 824.0, "HSE06": 837.0, "PBEsol": 812.0, "RPBE": 803.0}], "agreement": {"margin": 10.0, "all methods": {"on_each_member's_sign": {"agree": 2, "disagree": 0}, "on_each_pair's_order": {"agree": 1, "disagree": 0}}, "HSE06 against r²SCAN": {"on_each_member's_sign": {"agree": 2, "disagree": 0}, "on_each_pair's_order": {"agree": 1, "disagree": 0}, "mean_difference": 14.0, "mean_absolute_difference_as_percent_of_the_mean_size": 1.7, "mean_absolute_difference_in_changes_between_members_as_percent_of_their_mean_size": 14.3}, "PBEsol against r²SCAN": {"on_each_member's_sign": {"agree": 2, "disagree": 0}, "on_each_pair's_order": {"agree": 1, "disagree": 0}, "mean_difference": -3.0, "mean_absolute_difference_as_percent_of_the_mean_size": 1.1, "mean_absolute_difference_in_changes_between_members_as_percent_of_their_mean_size": 128.6}, "RPBE against r²SCAN": {"on_each_member's_sign": {"agree": 2, "disagree": 0}, "on_each_pair's_order": {"agree": 1, "disagree": 0}, "mean_difference": -13.5, "mean_absolute_difference_as_percent_of_the_mean_size": 1.6, "mean_absolute_difference_in_changes_between_members_as_percent_of_their_mean_size": 107.1}}}]}